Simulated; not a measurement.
{"material": "P6₃/mmc Tb(10-10) on R-3m TlErS₂(0001)", "family": "metals on semiconductors and insulators", "design": {"substrate": "TlErS2", "film": "Tb", "fit": 1}, "method": "Our DFT code. r²SCAN+rVV10 with PAW at 480 eV and a dipole correction, on two stoichiometric slabs that meet at one interface, in vacuum. A metal's slab is about 12 Å thick, and another's about 18 to 22 Å, or less in the densest crystals. The learned potential PET-MAD, with D3, thins the strained film, relaxes each slab's far face, and searches the placings of a few stored endings. It moves a magnetic metal, and some other magnets, only as a whole, and those thin as a usual metal does. For up to three pairs of endings, DFT then relaxes up to 6 Å on each side of the interface, with the rest of the film rigid, and the same atoms of each slab alone. The values are those of the pair with the highest work of separation less the cost of its two cuts, which is the potential's less what the bare slabs gain in DFT. Band edges are the unstrained bulk crystals' in HSE06, plus spin–orbit shifts from r²SCAN in VASP where an element is as heavy as Cu (in a magnet, only with Se, Br, Te or I). They are lined up by the atoms' potentials in each slab's middle, and followed to the interface along any field there. Where a metal's carriers enter r²SCAN's own bands, they are read just behind the relaxed atoms. The crystals were relaxed once beforehand in VASP's r²SCAN+rVV10, and PET-MAD ranked their faces.", "check_against_measurements": {"summary": "The barriers were compared with published measurements on 249 pairs, whatever face was measured and with a pair's two barriers related by its measured gap, and were 0.45 eV off for electrons and 0.53 for holes (root mean square), with the largest misses on wide gaps. Their differences between two substrates under one metal beat predicting none, though for electrons only narrowly without the gaps of over 5 eV, but those between two metals on one substrate didn't: they were 0.44 eV off against 0.38, though 70% of those measured at 0.2 eV or more had the right sign. The works were compared with those of 62 pairs, mostly from liquid drops on ceramics or glass and then raised by 28% (the median by which the solid metals' calculated surface energies exceed their liquids' measured surface tensions), and were 0.76 J/m² too high on average, most of all on nitrides, SiC and diamond, and their differences were worse than predicting none (1.04 against 0.54 J/m²). The dipole is unchecked. Where two metals' barriers were calculated to differ by 0.65 eV or more, the measured difference was typically a third of that, so a ranking of metals is the calculation's, and may not hold in real contacts. The 25 electron barriers that were calculated at 0.6 eV or less, with 1.5 eV or more for holes, were 0.5 eV too low on average. About a fifth of the library was added after this comparison: most of its magnets, ordered alloys and semimetals, every crystal of over 24 atoms, and those with Pr, Nd or a noble gas. Eleven electron barriers with those metals, seven of them Cr's, were then 0.77 eV off, or 0.43 without Cr on BN, which was 2.2 eV too low. Three more were stopped unfinished.", "properties": {"electron barrier": {"bar": "missed, with an error in a change of substrate of 0.63 eV, against a bar of 0.40 and 1.31 for predicting no change", "least_change_taken_as_resolved": "0.65 eV"}, "hole barrier": {"bar": "missed, with an error in a change of substrate of 0.80 eV, against a bar of 0.40 and 1.71 for predicting no change", "least_change_taken_as_resolved": "0.8 eV"}}, "failed": {"a barrier's change between two metals on one substrate": "an error of 0.44 eV, against a bar of 0.40 and 0.38 for predicting no change", "work of separation": "an error in a change of 1.04 J/m², against a bar of 0.45 and 0.54 for predicting no change"}}, "known_limit": "Against measurements of liquid metals on crystals with a gap, this method's works of separation did worse than predicting no change. They are those of ideal, clean faces, and can be many times the measured ones, above all on diamond, SiC and nitrides. Where our DFT code holds a lanthanide's 4f shell in the core, it uses pslibrary's PAW files with an added f projector. That projector was set by agreement with VASP, so a repeat in VASP isn't wholly independent.", "no_result": "In the learned potential PET-MAD the two crystals' atoms mix at once, so the search found no abrupt interface.", "run_times": ["HSE06 band edges of a bulk crystal in our DFT code (4 atoms): 23 s on 16 vCPUs (AMD EPYC).", "r²SCAN+rVV10 potentials and edges of a bulk crystal in our DFT code (4 atoms): 5 s on 16 vCPUs (AMD EPYC)."]}